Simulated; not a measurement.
{"series": "Adsorption of NHx on fluorinated α-Al₂O₃(1-102), with 8.2 terminal F and 8.2 bridging F per nm²", "what_changes": "the number of H", "about": "These values are gathered from the members' own records, and the series may have further members that aren't given here. A pair of members is compared in the methods that have both. The methods disagree on it if two put it in opposite orders, each by more than any stated margin, and it's otherwise too close to tell if one is within that margin. Signs are counted likewise. A percentage is null where the mean size is within the margin. Agreement between methods doesn't show that they're right.", "quantities": [{"quantity": "adsorption energy, in eV", "methods_and_checks": ["Plane-wave PAW DFT, with one adsorbate in a periodic slab's cell. A learned potential proposed the poses, r²SCAN+rVV10 relaxed the best, and the other functionals took its lowest structure, which they relaxed again on metals and left as it was elsewhere, so another form may be lower in them. Each value is for the lowest structure found in which the adsorbate stays whole, counted from the clean slab and the free adsorbate, and is negative for binding. A member that reacted in every start, or in effect in its lowest structure, is missing. Reactions weren't searched for and no barrier was calculated, so a member with no remark on a lower product may be only metastable too. Members can also differ in their cell, as each one's coverage shows, and unlike surfaces in their slab's thickness and in how fully they're ended."], "members": [{"member": "N", "note": "0.8 per nm²; no bond to the surface; counted from a metastable form of the clean slab; its class is unchecked against measurements", "r²SCAN+rVV10": -0.09, "rev-vdW-DF2": -0.08, "RPBE-D3": -0.07, "HSE06-D3": -0.06, "ωB97M-V": -0.07}, {"member": "NH2", "note": "0.8 per nm²; N bonded to the surface's Al at 1.94 Å, with 2 Al–O and 1 Al–F bonds of the slab opened; counted from a metastable form of the clean slab; its class is unchecked against measurements", "r²SCAN+rVV10": -2.08, "rev-vdW-DF2": -1.94, "RPBE-D3": -1.81, "HSE06-D3": -1.94, "ωB97M-V": -1.99}, {"member": "NH3", "note": "0.8 per nm²; N bonded to the surface's Al at 1.95 Å, hydrogen-bonded, with 2 Al–O and 1 Al–F bonds of the slab opened; counted from a metastable form of the clean slab; its class is unchecked against measurements", "r²SCAN+rVV10": -2.35, "rev-vdW-DF2": -2.16, "RPBE-D3": -2.06, "HSE06-D3": -2.27, "ωB97M-V": -2.32}], "agreement": {"margin": 0.05, "all methods": {"on_each_member's_sign": {"agree": 3, "disagree": 0}, "on_each_pair's_order": {"agree": 3, "disagree": 0}}, "rev-vdW-DF2 against r²SCAN+rVV10": {"on_each_member's_sign": {"agree": 3, "disagree": 0}, "on_each_pair's_order": {"agree": 3, "disagree": 0}, "mean_difference": 0.113, "mean_absolute_difference_as_percent_of_the_mean_size": 7.5, "mean_absolute_difference_in_changes_between_members_as_percent_of_their_mean_size": 8.0}, "RPBE-D3 against r²SCAN+rVV10": {"on_each_member's_sign": {"agree": 3, "disagree": 0}, "on_each_pair's_order": {"agree": 3, "disagree": 0}, "mean_difference": 0.193, "mean_absolute_difference_as_percent_of_the_mean_size": 12.8, "mean_absolute_difference_in_changes_between_members_as_percent_of_their_mean_size": 11.9}, "HSE06-D3 against r²SCAN+rVV10": {"on_each_member's_sign": {"agree": 3, "disagree": 0}, "on_each_pair's_order": {"agree": 3, "disagree": 0}, "mean_difference": 0.0833, "mean_absolute_difference_as_percent_of_the_mean_size": 5.5, "mean_absolute_difference_in_changes_between_members_as_percent_of_their_mean_size": 4.9}, "ωB97M-V against r²SCAN+rVV10": {"on_each_member's_sign": {"agree": 3, "disagree": 0}, "on_each_pair's_order": {"agree": 3, "disagree": 0}, "mean_difference": 0.0467, "mean_absolute_difference_as_percent_of_the_mean_size": 3.1, "mean_absolute_difference_in_changes_between_members_as_percent_of_their_mean_size": 3.1}}}]}